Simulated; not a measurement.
{"material": "R-3m Sb(0001) on P4₁2₁2 TeO₂(101)", "family": "metals on semiconductors and insulators", "design": {"substrate": "TeO2", "film": "Sb", "fit": 1}, "method": "One abrupt interface between two stoichiometric slabs in vacuum, at 0 K, with the film strained to the substrate. Indices are on the axes of each space group's standard setting. Each crystal was relaxed beforehand in r²SCAN+rVV10 in VASP. The learned potential PET-MAD ranked its faces and endings, and with D3 chose the arrangement, and but for magnetic metals and some other magnets set the film's thinning and inner displacements and each slab's far face, which DFT holds as they are. r²SCAN+rVV10 in our DFT code (PAW, 480 eV, dipole correction) relaxed up to 6 Å on each side of the interface, and the same atoms of each slab alone, for up to three pairs of endings. The values are those of the pair with the highest work of separation less the cost of its two cuts, which is the potential's less what the bare slabs gain in DFT. Band edges are those of the unstrained bulk crystals in HSE06, plus any spin–orbit shift from r²SCAN in VASP, lined up by the atoms' potentials in each slab's middle, and followed to the interface along any field there.", "check_against_measurements": {"summary": "The barriers were compared with published measurements on 249 pairs, whatever face was measured and with a pair's two barriers related by its measured gap, and were 0.45 eV off for electrons and 0.53 for holes (root mean square), with the largest misses on wide gaps. Their differences between two substrates under one metal beat predicting none, though for electrons only narrowly without the gaps of over 5 eV, but those between two metals on one substrate didn't: they were 0.44 eV off against 0.38, though 70% of those measured at 0.2 eV or more had the right sign. The works were compared with those of 62 pairs, mostly from liquid drops on ceramics or glass and then raised by 28% (the median by which the solid metals' calculated surface energies exceed their liquids' measured surface tensions), and were 0.76 J/m² too high on average, most of all on nitrides, SiC and diamond, and their differences were worse than predicting none (1.04 against 0.54 J/m²). The dipole is unchecked. Where two metals' barriers were calculated to differ by 0.65 eV or more, the measured difference was typically a third of that, so a ranking of metals is the calculation's, and may not hold in real contacts. The 25 electron barriers that were calculated at 0.6 eV or less, with 1.5 eV or more for holes, were 0.5 eV too low on average. About a fifth of the library was added after this comparison: most of its magnets, ordered alloys and semimetals, every crystal of over 24 atoms, and those with Pr, Nd or a noble gas. Eleven electron barriers with those metals, seven of them Cr's, were then 0.77 eV off, or 0.43 without Cr on BN, which was 2.2 eV too low. Three more were stopped unfinished.", "properties": {"electron barrier": {"bar": "missed, with an error in a change of substrate of 0.63 eV, against a bar of 0.40 and 1.31 for predicting no change", "least_change_taken_as_resolved": "0.65 eV"}, "hole barrier": {"bar": "missed, with an error in a change of substrate of 0.80 eV, against a bar of 0.40 and 1.71 for predicting no change", "least_change_taken_as_resolved": "0.8 eV"}}, "failed": {"a barrier's change between two metals on one substrate": "an error of 0.44 eV, against a bar of 0.40 and 0.38 for predicting no change", "work of separation": "an error in a change of 1.04 J/m², against a bar of 0.45 and 0.54 for predicting no change"}}, "known_limit": "Against measurements of liquid metals on crystals with a gap, this method's works of separation did worse than predicting no change. They are those of ideal, clean faces, and can be many times the measured ones, above all on diamond, SiC and nitrides.", "warnings": ["Nothing tests how far the two crystals would react in time, or whether this interface could be grown. Other faces, endings or oxygen contents can give very different values."], "caution": "Some of these results are doubtful; see the notes after them.", "substrate": {"formula": "TeO2", "space_group": "P4_12_12", "lattice_lengths_A": [4.776, 4.776, 7.6], "face": "(101)", "cells_in_the_ending": 1, "outer_planes_before_relaxing": "TeO₂, TeO at 0.9 Å, O at 1.2 Å, TeO at 1.7 Å", "on_the_relaxed_bare_face": "each element's outermost atom lies at a depth of 0.0 Å for O and 0.1 Å for Te", "hse06_gap_eV": 4.13, "r2scan_rvv10_gap_without_spin_orbit_coupling_eV": 3.46, "spin_orbit_coupling_included": true, "bare_ionisation_energy_eV": 7.07, "bare_electron_affinity_eV": 2.94}, "film": {"formula": "Sb", "space_group": "R-3m", "lattice_lengths_A": [4.33, 4.33, 11.337], "face": "(0001)", "cells_in_the_ending": 1, "outer_planes_before_relaxing": "Sb, Sb at 1.5 Å", "note": "The lattice lengths are the unstrained crystal's, and the bare levels the strained film's.", "bare_work_function_eV": 4.37}, "fit": "8 cells of Sb(0001) on 3 of TeO₂(101), with [1-210] along [10-1], in 128.6 Å² and 244 atoms; the film is strained by +3.7% and −4.5% in the plane and +0.7% along its normal", "values": {"electron_barrier_eV": 1.48, "hole_barrier_eV": 2.65, "work_of_separation_J_per_m2": 0.24, "shortest_distance_across_A": 3.28, "interface_dipole_eV": -0.05}, "standard_errors": {}, "definitions": {"electron_barrier_eV": "The substrate's conduction edge less the Fermi level.", "hole_barrier_eV": "The Fermi level less the substrate's valence edge.", "work_of_separation_J_per_m2": "The energy to part the interface into two relaxed slabs, with the film still strained.", "shortest_distance_across_A": "The shortest distance between an atom of the substrate and one of the film.", "interface_dipole_eV": "How far joining raises the film's levels against the substrate's, from where a common vacuum level puts them."}, "search": ["the learned potential PET-MAD, with D3's dispersion, relaxed 32 placings, and has a work of separation of 0.29 J/m² for this one", "TeO₂ ends, before relaxing and in one cell of its face, in TeO₂, TeO at 0.9 Å, O at 1.2 Å, TeO at 1.7 Å", "Sb ends, before relaxing and in one cell of its face, in Sb, Sb at 1.5 Å"], "other_endings": [], "bonding": "shortest distance across 3.28 Å (Sb–O, the film's atom first); contacts within 1.17 times their covalent radii and 0.7 Å of both atoms' shortest: none", "structure": {"cell_A": [[0.0, 8.976, 0.0], [-14.328, 0.0, 0.0], [0.0, 0.0, 48.0]], "symbols": "Te O O O Te O O Te O O O Te Te O O O Te O O Te O O O Te Te O O O Te O O Te O O O Te Te O O O Te O O Te O O O Te Te O O O Te O O Te O O O Te Te O O O Te O O Te O O O Te Te O O O Te O O Te O O O Te Te O O O Te O O Te O O O Te Te O O O Te O O Te O O O Te Te O O O Te O O Te O O O Te Te O O O Te O O Te O O O Te Te O O O Te O O Te O O O Te Te O O O Te O O Te O O O Te Te O O O Te O O Te O O O Te Te O O O Te O O Te O O O Te Sb Sb Sb Sb Sb Sb Sb Sb Sb Sb Sb Sb Sb Sb Sb Sb Sb Sb Sb Sb Sb Sb Sb Sb Sb Sb Sb Sb Sb Sb Sb Sb Sb Sb Sb Sb Sb Sb Sb Sb Sb Sb Sb Sb Sb Sb Sb Sb Sb Sb Sb Sb Sb Sb Sb Sb Sb Sb Sb Sb Sb Sb Sb Sb", "substrate_atoms": 180, "positions_from_the_learned_potential_A": [[-4.82, 7.47, 6.68], [-8.83, 5.41, 6.82], [-5.68, 0.23, 6.58], [-5.52, 2.97, 7.08], [-6.88, 1.7, 7.41], [-6.18, 6.71, 7.76], [-8.52, 8.15, 8.17], [-9.38, 4.39, 8.31], [-7.99, 3.12, 8.56], [-7.93, 5.57, 9.45], [-6.44, 1.05, 9.15], [-7.28, 7.32, 9.44], [-4.87, 1.4, 10.59], [-8.89, 7.74, 10.75], [-5.42, 3.18, 10.81], [-5.92, 5.8, 11.31], [-7.05, 4.29, 11.61], [-6.01, 0.51, 11.82], [-8.4, 1.86, 12.24], [-9.44, 7.05, 12.44], [-8.32, 5.57, 12.73], [-7.82, 8.14, 13.25], [-6.51, 3.69, 13.32], [-7.27, 0.96, 13.45], [-4.88, 3.95, 14.65], [-8.9, 1.22, 14.78], [-5.43, 5.74, 14.85], [-5.93, 8.32, 15.37], [-7.05, 6.83, 15.66], [-6.01, 3.05, 15.86], [-8.4, 4.4, 16.28], [-9.44, 0.62, 16.48], [-8.32, 8.11, 16.77], [-7.82, 1.71, 17.29], [-6.51, 6.23, 17.36], [-7.27, 3.5, 17.5], [-4.88, 6.49, 18.69], [-8.9, 3.76, 18.83], [-5.43, 8.29, 18.89], [-5.93, 1.88, 19.41], [-7.05, 0.4, 19.7], [-6.01, 5.59, 19.91], [-8.4, 6.94, 20.32], [-9.44, 3.16, 20.55], [-8.32, 1.65, 20.86], [-7.82, 4.27, 21.36], [-6.49, 8.69, 21.38], [-7.25, 6.05, 21.55], [-4.89, 0.11, 22.68], [-8.8, 6.4, 23.04], [-5.52, 1.86, 22.74], [-5.68, 4.35, 23.63], [-7.01, 3.03, 23.89], [-6.15, 8.21, 23.88], [-8.55, 0.68, 24.47], [-9.27, 5.76, 24.77], [-8.0, 4.4, 25.14], [-7.99, 7.15, 25.63], [-6.43, 2.04, 25.39], [-7.12, 8.89, 25.46], [-0.04, 7.47, 6.68], [-4.05, 5.41, 6.82], [-0.91, 0.23, 6.58], [-0.75, 2.97, 7.08], [-2.1, 1.7, 7.41], [-1.4, 6.71, 7.76], [-3.74, 8.15, 8.17], [-4.61, 4.39, 8.31], [-3.21, 3.12, 8.56], [-3.16, 5.57, 9.45], [-1.66, 1.05, 9.15], [-2.5, 7.32, 9.44], [-0.09, 1.4, 10.59], [-4.12, 7.74, 10.75], [-0.65, 3.18, 10.81], [-1.15, 5.8, 11.31], [-2.28, 4.29, 11.61], [-1.23, 0.51, 11.82], [-3.62, 1.86, 12.24], [-4.67, 7.05, 12.44], [-3.54, 5.57, 12.73], [-3.04, 8.14, 13.25], [-1.73, 3.69, 13.32], [-2.5, 0.96, 13.45], [-0.11, 3.95, 14.65], [-4.12, 1.22, 14.78], [-0.66, 5.74, 14.85], [-1.16, 8.32, 15.37], [-2.28, 6.83, 15.66], [-1.23, 3.05, 15.86], [-3.62, 4.4, 16.28], [-4.67, 0.62, 16.48], [-3.54, 8.11, 16.77], [-3.04, 1.71, 17.29], [-1.73, 6.23, 17.36], [-2.5, 3.5, 17.5], [-0.11, 6.49, 18.69], [-4.12, 3.76, 18.83], [-0.66, 8.29, 18.89], [-1.16, 1.88, 19.41], [-2.28, 0.4, 19.7], [-1.23, 5.59, 19.91], [-3.62, 6.94, 20.32], [-4.66, 3.17, 20.55], [-3.54, 1.66, 20.85], [-3.02, 4.25, 21.34], [-1.73, 8.68, 21.38], [-2.48, 6.05, 21.55], [-0.1, 0.15, 22.64], [-4.06, 6.33, 22.98], [-0.79, 1.88, 22.65], [-0.9, 4.31, 23.59], [-2.25, 3.0, 23.82], [-1.32, 8.28, 23.92], [-3.84, 0.6, 24.45], [-4.45, 5.73, 24.74], [-3.22, 4.34, 25.09], [-3.05, 7.03, 25.47], [-1.69, 1.98, 25.31], [-2.39, 8.88, 25.44], [-9.59, 7.47, 6.68], [-13.61, 5.41, 6.82], [-10.46, 0.23, 6.58], [-10.3, 2.97, 7.08], [-11.65, 1.7, 7.41], [-10.96, 6.71, 7.76], [-13.29, 8.15, 8.17], [-14.16, 4.39, 8.31], [-12.76, 3.12, 8.56], [-12.71, 5.57, 9.45], [-11.22, 1.05, 9.15], [-12.06, 7.32, 9.44], [-9.64, 1.4, 10.59], [-13.67, 7.74, 10.75], [-10.2, 3.18, 10.81], [-10.7, 5.8, 11.31], [-11.83, 4.29, 11.61], [-10.78, 0.51, 11.82], [-13.17, 1.86, 12.24], [-14.22, 7.05, 12.44], [-13.1, 5.57, 12.73], [-12.6, 8.14, 13.25], [-11.28, 3.69, 13.32], [-12.05, 0.96, 13.45], [-9.66, 3.95, 14.65], [-13.67, 1.22, 14.78], [-10.21, 5.74, 14.85], [-10.71, 8.32, 15.37], [-11.83, 6.83, 15.66], [-10.78, 3.05, 15.86], [-13.17, 4.4, 16.28], [-14.22, 0.62, 16.48], [-13.1, 8.11, 16.77], [-12.6, 1.71, 17.29], [-11.28, 6.23, 17.36], [-12.05, 3.5, 17.5], [-9.66, 6.49, 18.69], [-13.67, 3.76, 18.83], [-10.21, 8.29, 18.89], [-10.71, 1.88, 19.41], [-11.83, 0.4, 19.7], [-10.78, 5.59, 19.91], [-13.17, 6.94, 20.32], [-14.22, 3.18, 20.55], [-13.09, 1.66, 20.85], [-12.58, 4.26, 21.34], [-11.27, 8.71, 21.4], [-12.03, 6.06, 21.55], [-9.68, 0.15, 22.76], [-13.61, 6.37, 22.97], [-10.31, 1.9, 22.78], [-10.45, 4.4, 23.62], [-11.82, 3.1, 23.87], [-10.93, 8.3, 24.03], [-13.36, 0.8, 24.31], [-14.11, 5.78, 24.71], [-12.78, 4.49, 25.12], [-12.94, 7.26, 25.57], [-11.27, 2.11, 25.37], [-12.07, 0.03, 25.46], [-10.41, 5.53, 41.42], [-11.54, 7.77, 39.91], [-12.64, 5.53, 37.55], [-13.76, 7.77, 36.06], [-11.42, 7.77, 33.78], [-12.54, 5.53, 32.28], [-10.02, 5.45, 29.98], [-11.12, 7.72, 28.55], [-14.0, 3.28, 41.42], [-0.8, 5.53, 39.91], [-1.89, 3.28, 37.55], [-3.02, 5.53, 36.06], [-0.68, 5.53, 33.78], [-1.8, 3.29, 32.26], [-13.62, 3.3, 29.9], [-0.43, 5.54, 28.39], [-10.41, 1.04, 41.42], [-11.54, 3.28, 39.91], [-12.64, 1.04, 37.55], [-13.76, 3.28, 36.06], [-11.42, 3.28, 33.78], [-12.55, 1.04, 32.28], [-10.11, 1.07, 30.0], [-11.17, 3.28, 28.36], [-14.0, 7.77, 41.42], [-0.8, 1.04, 39.91], [-1.89, 7.77, 37.55], [-3.02, 1.04, 36.06], [-0.68, 1.04, 33.78], [-1.81, 7.77, 32.27], [-13.63, 7.76, 29.94], [-0.38, 1.03, 28.41], [-3.25, 5.53, 41.42], [-4.38, 7.77, 39.91], [-5.48, 5.53, 37.55], [-6.6, 7.77, 36.06], [-4.26, 7.77, 33.78], [-5.38, 5.53, 32.28], [-2.91, 5.51, 29.85], [-4.1, 7.8, 28.42], [-6.83, 3.28, 41.42], [-7.96, 5.53, 39.91], [-9.06, 3.28, 37.55], [-10.18, 5.53, 36.06], [-7.84, 5.53, 33.78], [-8.96, 3.28, 32.29], [-6.44, 3.33, 29.93], [-7.61, 5.53, 28.4], [-3.25, 1.04, 41.42], [-4.38, 3.28, 39.91], [-5.48, 1.04, 37.55], [-6.6, 3.28, 36.06], [-4.26, 3.28, 33.78], [-5.38, 1.04, 32.27], [-2.89, 1.07, 29.86], [-4.05, 3.28, 28.31], [-6.83, 7.77, 41.42], [-7.96, 1.04, 39.91], [-9.06, 7.77, 37.55], [-10.18, 1.04, 36.06], [-7.84, 1.04, 33.78], [-8.96, 7.77, 32.29], [-6.52, 7.78, 29.96], [-7.67, 1.09, 28.55]], "relaxed_positions_A": [[-4.82, 7.47, 6.68], [-8.83, 5.41, 6.82], [-5.68, 0.23, 6.58], [-5.52, 2.97, 7.08], [-6.88, 1.7, 7.41], [-6.18, 6.71, 7.76], [-8.52, 8.15, 8.17], [-9.38, 4.39, 8.31], [-7.99, 3.12, 8.56], [-7.93, 5.57, 9.45], [-6.44, 1.05, 9.15], [-7.28, 7.32, 9.44], [-4.87, 1.4, 10.59], [-8.89, 7.74, 10.75], [-5.42, 3.18, 10.81], [-5.92, 5.8, 11.31], [-7.05, 4.29, 11.61], [-6.01, 0.51, 11.82], [-8.4, 1.86, 12.24], [-9.44, 7.05, 12.44], [-8.32, 5.57, 12.73], [-7.82, 8.14, 13.25], [-6.51, 3.69, 13.32], [-7.27, 0.96, 13.45], [-4.88, 3.95, 14.65], [-8.9, 1.22, 14.78], [-5.43, 5.74, 14.85], [-5.93, 8.32, 15.37], [-7.05, 6.83, 15.66], [-6.01, 3.05, 15.86], [-8.4, 4.4, 16.28], [-9.44, 0.62, 16.48], [-8.32, 8.11, 16.77], [-7.82, 1.71, 17.29], [-6.51, 6.23, 17.36], [-7.27, 3.5, 17.5], [-4.88, 6.49, 18.69], [-8.9, 3.76, 18.83], [-5.43, 8.29, 18.89], [-5.93, 1.88, 19.41], [-7.05, 0.4, 19.7], [-6.01, 5.59, 19.91], [-8.4, 6.94, 20.32], [-9.44, 3.16, 20.55], [-8.32, 1.65, 20.84], [-7.83, 4.27, 21.36], [-6.5, 8.69, 21.38], [-7.26, 6.05, 21.54], [-4.89, 0.1, 22.66], [-8.82, 6.4, 23.02], [-5.52, 1.85, 22.74], [-5.67, 4.34, 23.61], [-7.0, 3.03, 23.89], [-6.11, 8.2, 23.89], [-8.52, 0.66, 24.42], [-9.27, 5.75, 24.74], [-7.98, 4.42, 25.09], [-8.0, 7.15, 25.58], [-6.43, 2.06, 25.38], [-7.12, 8.87, 25.43], [-0.04, 7.47, 6.68], [-4.05, 5.41, 6.82], [-0.91, 0.23, 6.58], [-0.75, 2.97, 7.08], [-2.1, 1.7, 7.41], [-1.4, 6.71, 7.76], [-3.74, 8.15, 8.17], [-4.61, 4.39, 8.31], [-3.21, 3.12, 8.56], [-3.16, 5.57, 9.45], [-1.66, 1.05, 9.15], [-2.5, 7.32, 9.44], [-0.09, 1.4, 10.59], [-4.12, 7.74, 10.75], [-0.65, 3.18, 10.81], [-1.15, 5.8, 11.31], [-2.28, 4.29, 11.61], [-1.23, 0.51, 11.82], [-3.62, 1.86, 12.24], [-4.67, 7.05, 12.44], [-3.54, 5.57, 12.73], [-3.04, 8.14, 13.25], [-1.73, 3.69, 13.32], [-2.5, 0.96, 13.45], [-0.11, 3.95, 14.65], [-4.12, 1.22, 14.78], [-0.66, 5.74, 14.85], [-1.16, 8.32, 15.37], [-2.28, 6.83, 15.66], [-1.23, 3.05, 15.86], [-3.62, 4.4, 16.28], [-4.67, 0.62, 16.48], [-3.54, 8.11, 16.77], [-3.04, 1.71, 17.29], [-1.73, 6.23, 17.36], [-2.5, 3.5, 17.5], [-0.11, 6.49, 18.69], [-4.12, 3.76, 18.83], [-0.66, 8.29, 18.89], [-1.16, 1.88, 19.41], [-2.28, 0.4, 19.7], [-1.23, 5.59, 19.91], [-3.62, 6.94, 20.32], [-4.66, 3.16, 20.55], [-3.54, 1.66, 20.83], [-3.03, 4.25, 21.34], [-1.74, 8.68, 21.38], [-2.48, 6.04, 21.54], [-0.1, 0.14, 22.62], [-4.07, 6.33, 22.94], [-0.78, 1.87, 22.64], [-0.89, 4.29, 23.58], [-2.25, 2.99, 23.81], [-1.28, 8.28, 23.92], [-3.82, 0.58, 24.41], [-4.45, 5.72, 24.7], [-3.2, 4.35, 25.04], [-3.04, 7.02, 25.4], [-1.69, 1.98, 25.3], [-2.39, 8.85, 25.41], [-9.59, 7.47, 6.68], [-13.61, 5.41, 6.82], [-10.46, 0.23, 6.58], [-10.3, 2.97, 7.08], [-11.65, 1.7, 7.41], [-10.96, 6.71, 7.76], [-13.29, 8.15, 8.17], [-14.16, 4.39, 8.31], [-12.76, 3.12, 8.56], [-12.71, 5.57, 9.45], [-11.22, 1.05, 9.15], [-12.06, 7.32, 9.44], [-9.64, 1.4, 10.59], [-13.67, 7.74, 10.75], [-10.2, 3.18, 10.81], [-10.7, 5.8, 11.31], [-11.83, 4.29, 11.61], [-10.78, 0.51, 11.82], [-13.17, 1.86, 12.24], [-14.22, 7.05, 12.44], [-13.1, 5.57, 12.73], [-12.6, 8.14, 13.25], [-11.28, 3.69, 13.32], [-12.05, 0.96, 13.45], [-9.66, 3.95, 14.65], [-13.67, 1.22, 14.78], [-10.21, 5.74, 14.85], [-10.71, 8.32, 15.37], [-11.83, 6.83, 15.66], [-10.78, 3.05, 15.86], [-13.17, 4.4, 16.28], [-14.22, 0.62, 16.48], [-13.1, 8.11, 16.77], [-12.6, 1.71, 17.29], [-11.28, 6.23, 17.36], [-12.05, 3.5, 17.5], [-9.66, 6.49, 18.69], [-13.67, 3.76, 18.83], [-10.21, 8.29, 18.89], [-10.71, 1.88, 19.41], [-11.83, 0.4, 19.7], [-10.78, 5.59, 19.91], [-13.17, 6.94, 20.32], [-14.22, 3.17, 20.55], [-13.1, 1.66, 20.83], [-12.58, 4.26, 21.34], [-11.28, 8.72, 21.4], [-12.03, 6.05, 21.54], [-9.67, 0.15, 22.75], [-13.62, 6.36, 22.95], [-10.3, 1.89, 22.77], [-10.44, 4.38, 23.61], [-11.8, 3.09, 23.86], [-10.89, 8.3, 24.04], [-13.33, 0.76, 24.27], [-14.11, 5.76, 24.68], [-12.76, 4.49, 25.07], [-12.94, 7.25, 25.51], [-11.28, 2.1, 25.37], [-12.07, -0.0, 25.44], [-10.41, 5.53, 41.47], [-11.54, 7.77, 39.96], [-12.64, 5.53, 37.6], [-13.76, 7.77, 36.1], [-11.42, 7.77, 33.82], [-12.56, 5.53, 32.3], [-10.01, 5.46, 30.07], [-11.1, 7.71, 28.57], [-13.99, 3.28, 41.47], [-0.8, 5.53, 39.96], [-1.89, 3.29, 37.6], [-3.01, 5.53, 36.1], [-0.67, 5.53, 33.82], [-1.81, 3.29, 32.29], [-13.61, 3.31, 29.92], [-0.45, 5.52, 28.38], [-10.41, 1.04, 41.47], [-11.54, 3.29, 39.96], [-12.64, 1.04, 37.6], [-13.76, 3.29, 36.1], [-11.42, 3.29, 33.82], [-12.57, 1.04, 32.31], [-10.12, 1.07, 30.07], [-11.16, 3.3, 28.42], [-13.99, 7.77, 41.47], [-0.8, 1.04, 39.96], [-1.89, 7.78, 37.6], [-3.01, 1.04, 36.1], [-0.67, 1.04, 33.82], [-1.81, 7.78, 32.3], [-13.63, 7.75, 29.94], [-0.38, 1.05, 28.39], [-3.25, 5.53, 41.47], [-4.38, 7.77, 39.96], [-5.47, 5.53, 37.6], [-6.59, 7.77, 36.1], [-4.26, 7.77, 33.82], [-5.39, 5.53, 32.3], [-2.9, 5.52, 29.88], [-4.13, 7.81, 28.46], [-6.83, 3.28, 41.47], [-7.96, 5.53, 39.96], [-9.05, 3.29, 37.6], [-10.18, 5.53, 36.1], [-7.84, 5.53, 33.82], [-8.97, 3.28, 32.31], [-6.42, 3.32, 30.0], [-7.61, 5.52, 28.48], [-3.25, 1.04, 41.47], [-4.38, 3.29, 39.96], [-5.47, 1.04, 37.6], [-6.59, 3.29, 36.1], [-4.26, 3.29, 33.82], [-5.39, 1.04, 32.3], [-2.86, 1.08, 29.89], [-4.07, 3.29, 28.33], [-6.83, 7.77, 41.47], [-7.96, 1.04, 39.96], [-9.05, 7.78, 37.6], [-10.18, 1.04, 36.1], [-7.84, 1.04, 33.82], [-8.97, 7.78, 32.31], [-6.52, 7.79, 30.03], [-7.7, 1.09, 28.58]], "largest_force_eV_per_A": 0.017}, "notes_on_the_results": {"warnings": ["Sb has few states at its Fermi level, which its faces, strain or doping can therefore move, and it's calculated without spin–orbit coupling."]}, "run_times": ["structure search with the learned potential PET-MAD and D3 (244 atoms): 979 s on 16 vCPUs (AMD EPYC).", "r²SCAN+rVV10 potentials and edges of a bulk crystal in our DFT code (12 atoms): 5 s on 16 vCPUs (AMD EPYC).", "HSE06 band edges of a bulk crystal in our DFT code (12 atoms): 10 s on 16 vCPUs (AMD EPYC).", "r²SCAN+rVV10 relaxation of a slab in our DFT code, 3 runs (64 to 244 atoms): 53 to 1,044 s each on 16 vCPUs (AMD EPYC, Intel Xeon).", "r²SCAN+rVV10 single point of a slab in our DFT code, 2 runs (180 to 244 atoms): 165 to 881 s each on 60 vCPUs (Intel Xeon).", "r²SCAN+rVV10 single point of a slab in our DFT code (64 atoms): 175 s on 16 vCPUs (Intel Xeon)."]}